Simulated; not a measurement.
{"formula": "SrPdBi", "space_group": "P6_3/mmc", "property": "Bader charges", "method": {"name": "r²SCAN+rVV10, with Bader's analysis of the density", "program": "our DFT code", "known_error": "In our tests on over 100 crystals, our DFT code's and VASP's mean charges of an element differed by 0.01 e in the median, and by about 0.3 e at most, in perchlorates, where our DFT code's match a calculation with all the electrons."}, "notes": ["A Bader charge is not an oxidation state: in a salt it's usually smaller, and in an alloy it also counts how the atoms share the space.", "Our own script averages the atoms' charges, and gives any maximum of the density on a bond between two like atoms of a non-metal or metalloid to those atoms.", "Electrons between the atoms, as in an electride, count as an atom's unless the density has a maximum there.", "The values leave out spin–orbit coupling."], "caution": "The crystal's structure or ground state is in some doubt; see the notes after the results.", "structure": {"cell": {"a": 4.652, "c": 9.061}, "sites": [["Sr", "2a", 0, 0, 0], ["Pd", "2c", "1/3", "2/3", 0.25], ["Bi", "2d", "1/3", "2/3", 0.75]], "relaxed_in": "r²SCAN+rVV10", "starting_structure": "a guess, made by putting other elements into another crystal's structure, and relaxing or resizing it with learned potentials"}, "values": {"mean_charges_e": {"Sr": 1.43, "Pd": -0.8, "Bi": -0.63}, "mean_basin_volumes_Å3": {"Sr": 20.4, "Pd": 28.0, "Bi": 36.5}}, "ground_state": {"method": "r²SCAN+rVV10", "program": "our DFT code", "energy_above_hull_meV_per_atom": 41, "magnetic_order": "ferromagnetic", "kind_of_order_is_decided_in_this_method": false}, "notes_on_the_results": {"notes": ["The remaining notes are on the crystal's structure and ground state.", "The crystal lies 41 meV per atom above another structure of this formula, one built by analogy with a form of CaPdBi, in space group Pnma.", "The magnetic order is undecided, since the lowest states are too close to rank with confidence. DFT often gives a metal weak moments that the real one lacks, so this one's may not be real."]}, "run_times": {"this_property": ["Our DFT code, r²SCAN+rVV10 single point with Bader charges (6 atoms, 726 k-points, spin-polarised): 79 s on 4 vCPUs (Intel Xeon)."]}}